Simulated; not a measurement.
{"material": "F-43m BeS(110) on P-3m1 SnSe₂(0001)", "family": "junctions of semiconductors and insulators", "design": {"substrate": "SnSe2", "film": "BeS", "fit": 1}, "method": "One abrupt interface between two stoichiometric slabs in vacuum, at 0 K, with the film strained to the substrate. Indices are on the axes of each space group's standard setting. Each crystal was relaxed beforehand in r²SCAN+rVV10 in VASP. The learned potential PET-MAD ranked its faces and endings, and with D3 chose the arrangement, and but for magnetic metals and some other magnets set the film's thinning and inner displacements and each slab's far face, which DFT holds as they are. r²SCAN+rVV10 in our DFT code (PAW, 480 eV, dipole correction) relaxed up to 6 Å on each side of the interface, and the same atoms of each slab alone, for up to three pairs of endings. The values are those of the pair with the highest work of separation less the cost of its two cuts, which is the potential's less what the bare slabs gain in DFT. Band edges are those of the unstrained bulk crystals in HSE06, plus any spin–orbit shift from r²SCAN in VASP, lined up by the atoms' potentials in each slab's middle, and followed to the interface along any field there.", "check_against_measurements": {"summary": "The valence offsets were compared with published measurements on 103 pairs, whatever face was measured, and the conduction offsets on 40, many of them derived from measured gaps. They were 0.91 and 0.93 eV off (root mean square). Half of the valence offsets were within 0.38 eV, but 19 missed by over 1 eV, and the worst by 3.9 eV. Sorted afterwards, those with a face that is said to be made neutral by a partly filled plane, or with a warning of a field, did no better than predicting no change, and those with a gap of over 6 eV were about 1.2 eV off. The work and the dipole are unchecked. About a fifth of the library was added after this comparison: most of its magnets, ordered alloys and semimetals, every crystal of over 24 atoms, and those with Pr, Nd or a noble gas.", "properties": {"valence offset": {"bar": "missed, with a mean error in a change of 0.92 eV, against a bar of 0.35 and 1.76 for predicting no change", "least_change_taken_as_resolved": "0.95 eV"}, "conduction offset": {"bar": "missed, with a mean error in a change of 0.70 eV, against a bar of 0.35 and 1.42 for predicting no change", "least_change_taken_as_resolved": "0.95 eV"}}}, "known_limit": "Our DFT code often warns that a k-mesh, which is shifted off Γ, lacks the crystal's symmetry. For 107 bulk crystals with that warning, the HSE06 gaps were within 0.1 eV of VASP's. Its effect on the slabs is untested.", "warnings": ["Nothing tests how far the two crystals would react in time, or whether this interface could be grown. Other faces, endings or oxygen contents can give very different values."], "substrate": {"formula": "SnSe2", "space_group": "P-3m1", "lattice_lengths_A": [3.835, 3.835, 6.22], "face": "(0001)", "cells_in_the_ending": 1, "outer_planes_before_relaxing": "Se, Sn at 1.6 Å", "on_the_relaxed_bare_face": "each element's outermost atom lies at a depth of 0.0 Å for Se and 1.6 Å for Sn", "hse06_gap_eV": 1.27, "r2scan_rvv10_gap_without_spin_orbit_coupling_eV": 0.89, "spin_orbit_coupling_included": true, "bare_ionisation_energy_eV": 6.46, "bare_electron_affinity_eV": 5.19}, "film": {"formula": "BeS", "space_group": "F-43m", "lattice_lengths_A": [4.865, 4.865, 4.865], "face": "(110)", "cells_in_the_ending": 1, "outer_planes_before_relaxing": "BeS, BeS at 1.7 Å", "on_the_relaxed_bare_face": "each element's outermost atom lies at a depth of 0.0 Å for S and 0.5 Å for Be", "note": "The lattice lengths are the unstrained crystal's, and the bare levels the strained film's.", "hse06_gap_eV": 4.08, "r2scan_rvv10_gap_without_spin_orbit_coupling_eV": 3.53, "spin_orbit_coupling_included": false, "bare_ionisation_energy_eV": 7.05, "bare_electron_affinity_eV": 2.97}, "fit": "4 cells of BeS(110) on 5 of SnSe₂(0001), with [1-10] along [1-100], in 63.7 Å² and 148 atoms; the film is strained by −1.5% and −3.5% in the plane and +1.2% along its normal", "values": {"valence_offset_eV": -0.58, "conduction_offset_eV": 2.23, "work_of_separation_J_per_m2": 0.24, "shortest_distance_across_A": 3.57, "interface_dipole_eV": 0.02, "alignment": "straddling (type I), with the lower conduction edge in SnSe₂ and the higher valence edge in SnSe₂"}, "standard_errors": {}, "definitions": {"valence_offset_eV": "The film's valence edge less the substrate's.", "conduction_offset_eV": "The film's conduction edge less the substrate's.", "work_of_separation_J_per_m2": "The energy to part the interface into two relaxed slabs, with the film still strained.", "shortest_distance_across_A": "The shortest distance between an atom of the substrate and one of the film.", "interface_dipole_eV": "How far joining raises the film's levels against the substrate's, from where a common vacuum level puts them."}, "search": ["the learned potential PET-MAD, with D3's dispersion, relaxed 32 placings, and has a work of separation of 0.24 J/m² for this one", "SnSe₂ ends, before relaxing and in one cell of its face, in Se, Sn at 1.6 Å", "BeS ends, before relaxing and in one cell of its face, in BeS, BeS at 1.7 Å"], "other_endings": [], "bonding": "shortest distance across 3.57 Å (S–Se, the film's atom first); contacts within 1.17 times their covalent radii and 0.7 Å of both atoms' shortest: none", "structure": {"cell_A": [[0.0, 6.642, 0.0], [-9.586, -3.321, 0.0], [0.0, 0.0, 56.0]], "symbols": "Se Sn Se Se Sn Se Se Sn Se Se Sn Se Se Sn Se Se Sn Se Se Sn Se Se Sn Se Se Sn Se Se Sn Se Se Sn Se Se Sn Se Se Sn Se Se Sn Se Se Sn Se Se Sn Se Se Sn Se Se Sn Se Se Sn Se Se Sn Se Be S Be S Be S Be S Be S Be S Be S Be S Be S Be S Be S Be S Be S Be S Be S Be S Be S Be S Be S Be S Be S Be S Be S Be S Be S Be S Be S Be S Be S Be S Be S Be S Be S Be S Be S Be S Be S Be S Be S Be S Be S Be S Be S Be S", "substrate_atoms": 60, "positions_from_the_learned_potential_A": [[-5.74, 1.11, 6.78], [-7.66, 0.0, 8.35], [-7.66, 2.22, 9.92], [-5.75, 1.11, 12.96], [-7.67, -0.0, 14.53], [-7.67, 2.21, 16.11], [-5.75, 1.11, 19.18], [-7.67, -0.0, 20.75], [-7.67, 2.21, 22.33], [-5.76, 1.12, 25.36], [-7.67, 0.01, 26.93], [-7.69, 2.21, 28.5], [-1.91, 1.11, 6.78], [-3.83, 0.0, 8.35], [-3.83, 2.22, 9.92], [-1.92, 1.11, 12.96], [-3.83, -0.0, 14.53], [-3.83, 2.21, 16.11], [-1.92, 1.11, 19.18], [-3.83, -0.0, 20.75], [-3.83, 2.21, 22.33], [-1.91, 1.13, 25.36], [-3.83, 0.0, 26.9], [-3.84, 2.2, 28.51], [-3.83, 4.43, 6.78], [-5.74, 3.32, 8.35], [-5.75, -1.1, 9.92], [-3.83, 4.43, 12.96], [-5.75, 3.32, 14.53], [-5.75, -1.11, 16.11], [-3.83, 4.43, 19.18], [-5.75, 3.32, 20.75], [-5.75, -1.11, 22.33], [-3.83, 4.42, 25.35], [-5.74, 3.32, 26.94], [-5.73, -1.11, 28.49], [-7.66, -2.21, 6.78], [-9.58, -3.32, 8.35], [-9.58, -1.1, 9.92], [-7.67, -2.21, 12.96], [0.0, 0.0, 14.53], [0.0, 2.21, 16.11], [-7.67, -2.21, 19.18], [0.0, 0.0, 20.75], [0.0, 2.21, 22.33], [-7.66, -2.2, 25.36], [-9.58, 3.32, 26.91], [-9.58, -1.12, 28.51], [-9.58, 1.11, 6.78], [-1.91, 3.32, 8.35], [-1.91, 5.54, 9.92], [0.0, 4.43, 12.96], [-1.92, 3.32, 14.53], [-1.92, 5.53, 16.11], [0.0, 4.43, 19.18], [-1.92, 3.32, 20.75], [-1.92, 5.53, 22.33], [-9.58, 1.1, 25.35], [-1.91, 3.33, 26.94], [-1.92, 5.54, 28.46], [-5.62, -1.08, 48.71], [-1.79, 3.9, 49.22], [-2.88, 3.9, 47.43], [-4.1, -1.08, 47.36], [-5.28, -1.08, 45.62], [-1.72, 3.91, 45.65], [-2.88, 3.91, 43.91], [-4.11, -1.07, 43.91], [-5.28, -1.07, 42.17], [-1.71, 3.91, 42.17], [-2.88, 3.91, 40.43], [-4.11, -1.07, 40.43], [-5.28, -1.07, 38.69], [-1.71, 3.91, 38.69], [-2.88, 3.91, 36.95], [-4.11, -1.07, 36.95], [-5.28, -1.08, 35.23], [-1.72, 3.91, 35.2], [-2.88, 3.9, 33.43], [-4.1, -1.08, 33.49], [-5.61, -1.08, 32.13], [-1.79, 3.9, 31.65], [-0.83, 5.56, 48.71], [-6.58, 0.58, 49.22], [-7.67, 0.58, 47.43], [-8.9, 2.24, 47.36], [-0.49, 5.57, 45.62], [-6.51, 0.59, 45.65], [-7.67, 0.59, 43.91], [-8.9, 2.25, 43.91], [-0.48, 5.57, 42.17], [-6.5, 0.59, 42.17], [-7.67, 0.59, 40.43], [-8.9, 2.25, 40.43], [-0.48, 5.57, 38.69], [-6.5, 0.59, 38.69], [-7.67, 0.59, 36.95], [-8.9, 2.25, 36.95], [-0.49, 5.57, 35.23], [-6.51, 0.58, 35.21], [-7.67, 0.58, 33.43], [-8.9, 2.24, 33.49], [-0.82, 5.56, 32.13], [-6.58, 0.58, 31.65], [-5.62, 2.24, 48.71], [-1.79, 0.58, 49.22], [-2.88, 0.58, 47.43], [-4.1, 2.24, 47.36], [-5.28, 2.24, 45.62], [-1.72, 0.59, 45.65], [-2.88, 0.59, 43.91], [-4.11, 2.25, 43.91], [-5.28, 2.25, 42.17], [-1.71, 0.59, 42.17], [-2.88, 0.59, 40.43], [-4.11, 2.25, 40.43], [-5.28, 2.25, 38.69], [-1.71, 0.59, 38.69], [-2.88, 0.59, 36.95], [-4.11, 2.25, 36.95], [-5.28, 2.25, 35.23], [-1.72, 0.59, 35.21], [-2.88, 0.58, 33.43], [-4.1, 2.24, 33.49], [-5.6, 2.24, 32.12], [-1.79, 0.58, 31.65], [-0.83, 2.24, 48.71], [-6.58, 3.9, 49.22], [-7.67, 3.9, 47.43], [-8.9, -1.08, 47.36], [-0.49, 2.24, 45.62], [-6.51, 3.91, 45.65], [-7.67, 3.91, 43.91], [-8.9, -1.07, 43.91], [-0.48, 2.25, 42.17], [-6.5, 3.91, 42.17], [-7.67, 3.91, 40.43], [-8.9, -1.07, 40.43], [-0.48, 2.25, 38.69], [-6.5, 3.91, 38.69], [-7.67, 3.91, 36.95], [-8.9, -1.07, 36.95], [-0.49, 2.25, 35.23], [-6.51, 3.91, 35.2], [-7.67, 3.9, 33.43], [-8.9, -1.08, 33.49], [-0.81, 2.24, 32.12], [-6.58, 3.9, 31.65]], "relaxed_positions_A": [[-5.74, 1.11, 6.78], [-7.66, 0.0, 8.35], [-7.66, 2.22, 9.92], [-5.75, 1.11, 12.96], [-7.67, 0.0, 14.53], [-7.67, 2.21, 16.11], [-5.75, 1.11, 19.18], [-7.67, 0.0, 20.75], [-7.67, 2.21, 22.33], [-5.76, 1.12, 25.36], [-7.67, 0.01, 26.95], [-7.69, 2.22, 28.51], [-1.91, 1.11, 6.78], [-3.83, 0.0, 8.35], [-3.83, 2.22, 9.92], [-1.92, 1.11, 12.96], [-3.83, 0.0, 14.53], [-3.83, 2.21, 16.11], [-1.92, 1.11, 19.18], [-3.83, 0.0, 20.75], [-3.83, 2.21, 22.33], [-1.91, 1.13, 25.36], [-3.83, 0.0, 26.91], [-3.84, 2.21, 28.53], [-3.83, 4.43, 6.78], [-5.74, 3.32, 8.35], [-5.75, -1.1, 9.92], [-3.83, 4.43, 12.96], [-5.75, 3.32, 14.53], [-5.75, -1.11, 16.11], [-3.83, 4.43, 19.18], [-5.75, 3.32, 20.75], [-5.75, -1.11, 22.33], [-3.83, 4.42, 25.36], [-5.74, 3.32, 26.95], [-5.72, -1.1, 28.5], [-7.66, -2.21, 6.78], [-9.58, -3.32, 8.35], [-9.58, -1.1, 9.92], [-7.67, -2.21, 12.96], [0.0, 0.0, 14.53], [0.0, 2.21, 16.11], [-7.67, -2.21, 19.18], [0.0, 0.0, 20.75], [0.0, 2.21, 22.33], [-7.66, -2.2, 25.37], [-9.58, 3.32, 26.92], [-9.57, -1.11, 28.52], [-9.58, 1.11, 6.78], [-1.91, 3.32, 8.35], [-1.91, 5.54, 9.92], [0.0, 4.43, 12.96], [-1.92, 3.32, 14.53], [-1.92, 5.53, 16.11], [0.0, 4.43, 19.18], [-1.92, 3.32, 20.75], [-1.92, 5.53, 22.33], [-9.58, 1.1, 25.36], [-1.91, 3.33, 26.95], [-1.91, 5.54, 28.48], [-5.63, -1.08, 48.72], [-1.8, 3.9, 49.23], [-2.89, 3.9, 47.44], [-4.11, -1.08, 47.37], [-5.29, -1.08, 45.63], [-1.72, 3.9, 45.67], [-2.89, 3.9, 43.92], [-4.11, -1.08, 43.92], [-5.28, -1.08, 42.18], [-1.72, 3.9, 42.18], [-2.89, 3.9, 40.44], [-4.11, -1.08, 40.44], [-5.28, -1.08, 38.7], [-1.72, 3.9, 38.7], [-2.89, 3.9, 36.96], [-4.11, -1.08, 36.96], [-5.29, -1.08, 35.24], [-1.72, 3.9, 35.21], [-2.88, 3.9, 33.43], [-4.11, -1.08, 33.5], [-5.59, -1.08, 32.11], [-1.79, 3.9, 31.64], [-0.83, 5.56, 48.72], [-6.59, 0.58, 49.23], [-7.68, 0.58, 47.44], [-8.9, 2.24, 47.37], [-0.49, 5.56, 45.63], [-6.52, 0.58, 45.67], [-7.68, 0.58, 43.92], [-8.9, 2.24, 43.92], [-0.49, 5.56, 42.18], [-6.51, 0.58, 42.18], [-7.68, 0.58, 40.44], [-8.9, 2.24, 40.44], [-0.49, 5.56, 38.7], [-6.51, 0.58, 38.7], [-7.68, 0.58, 36.96], [-8.9, 2.24, 36.96], [-0.5, 5.56, 35.24], [-6.52, 0.58, 35.21], [-7.67, 0.58, 33.43], [-8.9, 2.24, 33.5], [-0.8, 5.56, 32.12], [-6.58, 0.58, 31.64], [-5.63, 2.24, 48.72], [-1.8, 0.58, 49.23], [-2.89, 0.58, 47.44], [-4.11, 2.24, 47.37], [-5.29, 2.24, 45.63], [-1.72, 0.58, 45.67], [-2.89, 0.58, 43.92], [-4.11, 2.24, 43.92], [-5.28, 2.24, 42.18], [-1.72, 0.58, 42.18], [-2.89, 0.58, 40.44], [-4.11, 2.24, 40.44], [-5.28, 2.24, 38.7], [-1.72, 0.58, 38.7], [-2.89, 0.58, 36.96], [-4.11, 2.24, 36.96], [-5.29, 2.24, 35.24], [-1.72, 0.58, 35.21], [-2.88, 0.58, 33.43], [-4.11, 2.24, 33.5], [-5.59, 2.24, 32.11], [-1.79, 0.58, 31.64], [-0.83, 2.24, 48.72], [-6.59, 3.9, 49.23], [-7.68, 3.9, 47.44], [-8.9, -1.08, 47.37], [-0.49, 2.24, 45.63], [-6.52, 3.9, 45.67], [-7.68, 3.9, 43.92], [-8.9, -1.08, 43.92], [-0.49, 2.24, 42.18], [-6.51, 3.9, 42.18], [-7.68, 3.9, 40.44], [-8.9, -1.08, 40.44], [-0.49, 2.24, 38.7], [-6.51, 3.9, 38.7], [-7.68, 3.9, 36.96], [-8.9, -1.08, 36.96], [-0.49, 2.24, 35.24], [-6.52, 3.9, 35.21], [-7.67, 3.9, 33.43], [-8.9, -1.08, 33.49], [-0.79, 2.24, 32.1], [-6.58, 3.9, 31.64]], "largest_force_eV_per_A": 0.012}, "run_times": ["structure search with the learned potential PET-MAD and D3 (148 atoms): 380 s on 16 vCPUs (Intel Xeon).", "r²SCAN+rVV10 potentials and edges of a bulk crystal in our DFT code, 2 runs (2 to 3 atoms): 4 to 5 s each on 16 vCPUs (AMD EPYC, Intel Xeon).", "HSE06 band edges of a bulk crystal in our DFT code, 2 runs (2 to 3 atoms): 6 s each on 16 vCPUs (AMD EPYC).", "r²SCAN+rVV10 relaxation of a slab in our DFT code, 3 runs (60 to 148 atoms): 37 to 189 s each on 16 vCPUs (AMD EPYC).", "r²SCAN+rVV10 single point of a slab in our DFT code, 3 runs (60 to 148 atoms): 39 to 97 s each on 16 vCPUs (AMD EPYC, Intel Xeon)."]}